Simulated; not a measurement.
{"formula": "Mg3RhGa", "space_group": "Cmcm", "property": "plasma frequency and Fermi velocity", "method": {"name": "r²SCAN", "program": "The DFT code and BoltzTraP2 26.3.1", "known_error": "In our tests on 28 metals, its plasma frequencies missed the measured ones by 13% in the median and were mostly too high, most of all in the magnets Fe and FeSn, at 1.7 and 2.6 times the measured."}, "notes": ["BoltzTraP2 interpolated the bands from 535 irreducible k-points. The sums over the Fermi surface are at 300 K, without spin–orbit coupling. The plasma frequency is Drude's, unscreened. All electrons are taken to have one mean free path λ, which isn't calculated. Correlations that make electrons heavier are left out."], "values": {"plasma_frequency_eV": 4.22, "rms_fermi_velocity_1e5_m_per_s": 6.9, "resistivity_times_mean_free_path_1e-16_ohm_m2": 20.2, "lowest_plasma_frequency_eV": 3.0, "highest_plasma_frequency_eV": 5.17, "resistivity_times_mean_free_path_along_best_axis_1e-16_ohm_m2": 14.8, "resistivity_times_mean_free_path_along_worst_axis_1e-16_ohm_m2": 35.6}, "structure": {"cell": {"a": 4.398, "b": 9.302, "c": 8.755}, "sites": [["Mg", "4c", 0, 0.4108, 0.25], ["Mg", "8f", 0, 0.3037, 0.5881], ["Rh", "4c", 0, 0.12, 0.25], ["Ga", "4a", 0, 0, 0]], "relaxed_in": "r²SCAN", "starting_structure": "a guess, made by putting other elements into another crystal's structure, and relaxing or resizing it with learned potentials"}, "ground_state": {"method": "r²SCAN", "program": "dft", "energy_above_hull_meV_per_atom": 0, "magnetic_order": "none"}, "notes_on_the_results": {"notes": ["The plasma frequency is 5.17 eV along a, 4.20 along c and 3.00 along b, with a root mean square of 4.22. On their own k-mesh, these sums have 0.26 states per eV and atom at the Fermi level.", "The resistivity times λ is 14.8 × 10⁻¹⁶ Ω m² along a, 18.8 along c and 35.6 along b, with a harmonic mean of 20.2."]}, "run_times": {"this_property": ["r²SCAN single point with band energies, 5 runs (10 atoms, 320 k-points): from 11 s (bands at 90 k-points) to 17 s (bands at 320 k-points) on 16 vCPUs (AMD EPYC), summing to 67 s.", "BoltzTraP2, band interpolation and Boltzmann transport, 3 runs (10 atoms, 5 bands): from 6 s (90 irreducible k-points) to 6 s (535 irreducible k-points) on 4 vCPUs (Intel Xeon), summing to 18 s.", "Together these used 19 vCPU-minutes."]}}